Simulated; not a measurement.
{"series": "Thermal ALD from NiCp(NO) and Al(CH3)3", "what_changes": "the film or its face", "about": "These values are gathered from the members' own records, and the series may have further members that aren't given here. A pair of members is compared in the methods that have both. The methods disagree on it if two put it in opposite orders, each by more than any stated margin, and it's otherwise too close to tell if one is within that margin. Signs are counted likewise. A percentage is null where the mean size is within the margin. Agreement between methods doesn't show that they're right.", "quantities": [{"quantity": "the lowest temperature at which the precursor by itself goes on depositing its metal, or a carbide, nitride, oxide or phosphide of it, in K", "methods_and_checks": ["Our own mean-field simulations of thermal ALD on one face of the film, every 25 °C from 50 to 650 °C, with rate constants from plane-wave DFT: rev-vdW-DF2's structures and vibrations, and each functional's single points. Doses are 10 Pa of the precursor for 2 s and 100 Pa of each co-reactant for 10 s. optB88-vdW is close kin to rev-vdW-DF2, and RPBE has no dispersion, which can give a molecule a false barrier to landing. The model has only the film's own surface and buries free carbon only where a quantity says so, so it can miss the decomposition that ends a real window. It assumes that by-products never return, so that an uphill cycle can run, that a dose of Si or B limits itself, and that just one layer of a compound film can react in a cycle, and mixes freely. It also assumes that H and a co-reactant's own species don't crowd the precursor's, though in DFT's layers they do. Many windows rest on that, so a note gives rev-vdW-DF2's value with shared crowding where it differs. Each cycle has its own list of steps, whose choice can change a carbon-bearing precursor's growth hundreds of times, and decide whether there is any. A full layer can jam, since a step's products need their whole size in it, which can give a false lack of growth. Growth can be very sensitive to those sizes: making one residue 7% smaller cut one cycle's a hundredfold, and giving fragments that differ only in H their own sizes, in place of one, moved some onsets by over 200 K, in several functionals alike. Growth counts as the film's where it's near its composition, the precursor doesn't go on depositing with its residues, and no one foreign solid stays favoured, with over one atom a nm² of its foreign elements on the face, through all the doses (in unlimited growth, the precursor's) of the last cycle, or of most of the last ones where they swing. One usually is after some dose, so a real film may be impure. Growth doesn't count as self-limited where a longer dose of the precursor, or of a co-reactant with Al or Zn, was found to raise the deposit steeply, to several layers. All four functionals put every checked deposition from a halide, a carbonyl or RuO4 too far uphill, by about half of its enthalpy's mean size, so a lack of growth, or etching, may be false even where they agree. This model missed our pass mark against published processes (70% of each outcome right, and temperatures within 50 K, better than guessing their median and 75% in order). So did an earlier version, whose cases guided its changes. It ran at its own doses, on flat faces, and is fitted to no case, but wasn't built blind to any. Growth counted, self-limited or not, at any temperature that the paper tried, unless one foreign solid stayed favoured. The figures are rev-vdW-DF2's. Its new cases are too few for a pass. Of 6 processes that grew the metal, it grew it in 3, but all of those are just old cases with one more dose. In 6 that grew an oxide or a nitride, it grew no metal, but nothing else either. For 7 precursors, its temperatures of decomposition were a mean 219 K from the published ones (42% of the absolute temperature; +162 K with its sign), or 120 K (23%; +40 K) if their carbon can become graphite, against 85 K for guessing their median. Many of the published ones are only upper bounds, and one is disputed. On the old cases, which are no test of the changes, it grew the metal in 19 of the 24 that did (RPBE in 4, and rev-vdW-DF2 in 2 if every adsorbate crowds every other), and wrongly in 3 of the 11 that didn't. It was off by 78 K (16%; +58 K) in 18 lowest reported temperatures of growth, against 47 K for guessing, and by 267 K (50%; +255 K) in 8 of decomposition, or 126 K (24%; +37 K) with graphite, against 86 K. Temperatures outside 50 to 650 °C count as those ends, and without graphite 9 of the 15 precursors didn't decompose below 650 °C. Most of the processes that grew the metal burn the ligands of Ru, Rh or Ir, and none confirms the model's growth from a chloride, or of a silicide or an aluminide. The model also missed our pass mark on published processes for Co, Cu, Ni, Pt, W and four nitrides, with no silicide or aluminide among them. They were listed beforehand, but the model was then changed after runs on closely related cycles, and a few weren't calculated. In rev-vdW-DF2 it grew the metal in 13 of 15 that did (7 if every adsorbate crowds every other, and 4 in RPBE), though two of those were only a Cu precursor's own decomposition. The count stayed at 13 until more of nitrogen's steps were added, which made it 14, but that came after these results had been seen, so the gain is no test. It grew the metal in just 2 of 12 more that had been set aside as poorer tests. It grew a conducting nitride in 2 of 10 that did, and only from 450 °C. Of 28 that gave an oxide, another nitride or nothing, it wrongly grew the conductor in 11 (4 with that crowding), and nothing in 14. With O₂ or O₃ as the only co-reactant, all 12 processes of Co, Cu, Ni and W really gave oxides, but it gave the metal in 7. It was off by a mean 122 K (23% of the absolute temperature; +89 K with its sign) in 11 lowest reported temperatures of growth, most of all on the nitrides, against 79 K for guessing their median. In 11 temperatures of decomposition, many only bounds and none on Cu or Ni, it was off by 264 K (51%; +264 K), or 135 K (26%; +84 K) with graphite, against 66 K. Those figures count as 650 °C the 2 that didn't grow below that, and the 7 that didn't decompose (1 with graphite)."], "members": [{"member": "NiAl(100)", "note": "No temperature can be given in r²SCAN+rVV10 and optB88-vdW. With shared crowding, none. Any metal from the precursor by itself grows at this compound face's rates, though it would soon cover the face, so such growth may be false. As the precursor lands, a ligand already lets go of much of its hold on the metal, so its binding includes that, and its first barriers aren't those of the whole molecule. Whether a search finds such a form is partly chance, and can make similar precursors' binding differ by over 2 eV. The precursor's carbon has no sink in the model's main runs, so any that stays shuts the face, and limits the growth by assumption. A lack of deposition by the precursor alone, or a window's upper end, is therefore no sign that it's stable. In the other limit, if its carbon can also become graphite with no barrier, which may be too easy, the precursor alone still stops up to 650 °C in rev-vdW-DF2. Other residues, or fragments that don't reach bare C, can still shut the face, so that is no sign of stability either. Near or below the simulated amounts of O*, DFT's layers rebuild the face or react, so their saturation is unsure, and a real face may go on reacting.", "rev-vdW-DF2": 898.0, "RPBE": 923.0}, {"member": "NiAl(110)", "note": "No temperature can be given in rev-vdW-DF2, r²SCAN+rVV10, optB88-vdW and RPBE. The precursor's carbon has no sink in the model's main runs, so any that stays shuts the face, and limits the growth by assumption. A lack of deposition by the precursor alone, or a window's upper end, is therefore no sign that it's stable. In the other limit, if its carbon can also become graphite with no barrier, which may be too easy, the precursor alone still stops up to 650 °C in rev-vdW-DF2. Other residues, or fragments that don't reach bare C, can still shut the face, so that is no sign of stability either."}, {"member": "Ni₂Al₃(10-11)", "note": "No temperature can be given in rev-vdW-DF2, r²SCAN+rVV10 and optB88-vdW. Any metal from the precursor by itself grows at this compound face's rates, though it would soon cover the face, so such growth may be false. The precursor's carbon has no sink in the model's main runs, so any that stays shuts the face, and limits the growth by assumption. A lack of deposition by the precursor alone, or a window's upper end, is therefore no sign that it's stable. In the other limit, if its carbon can also become graphite with no barrier, which may be too easy, the precursor alone still stops up to 650 °C in rev-vdW-DF2. Other residues, or fragments that don't reach bare C, can still shut the face, so that is no sign of stability either.", "RPBE": 923.0}]}, {"quantity": "the lowest temperature at which one dose of the precursor by itself leaves a C atom a nm² in broken ligands, in K", "methods_and_checks": ["Our own mean-field simulations of thermal ALD on one face of the film, every 25 °C from 50 to 650 °C, with rate constants from plane-wave DFT: rev-vdW-DF2's structures and vibrations, and each functional's single points. Doses are 10 Pa of the precursor for 2 s and 100 Pa of each co-reactant for 10 s. optB88-vdW is close kin to rev-vdW-DF2, and RPBE has no dispersion, which can give a molecule a false barrier to landing. The model has only the film's own surface and buries free carbon only where a quantity says so, so it can miss the decomposition that ends a real window. It assumes that by-products never return, so that an uphill cycle can run, that a dose of Si or B limits itself, and that just one layer of a compound film can react in a cycle, and mixes freely. It also assumes that H and a co-reactant's own species don't crowd the precursor's, though in DFT's layers they do. Many windows rest on that, so a note gives rev-vdW-DF2's value with shared crowding where it differs. Each cycle has its own list of steps, whose choice can change a carbon-bearing precursor's growth hundreds of times, and decide whether there is any. A full layer can jam, since a step's products need their whole size in it, which can give a false lack of growth. Growth can be very sensitive to those sizes: making one residue 7% smaller cut one cycle's a hundredfold, and giving fragments that differ only in H their own sizes, in place of one, moved some onsets by over 200 K, in several functionals alike. Growth counts as the film's where it's near its composition, the precursor doesn't go on depositing with its residues, and no one foreign solid stays favoured, with over one atom a nm² of its foreign elements on the face, through all the doses (in unlimited growth, the precursor's) of the last cycle, or of most of the last ones where they swing. One usually is after some dose, so a real film may be impure. Growth doesn't count as self-limited where a longer dose of the precursor, or of a co-reactant with Al or Zn, was found to raise the deposit steeply, to several layers. All four functionals put every checked deposition from a halide, a carbonyl or RuO4 too far uphill, by about half of its enthalpy's mean size, so a lack of growth, or etching, may be false even where they agree. This model missed our pass mark against published processes (70% of each outcome right, and temperatures within 50 K, better than guessing their median and 75% in order). So did an earlier version, whose cases guided its changes. It ran at its own doses, on flat faces, and is fitted to no case, but wasn't built blind to any. Growth counted, self-limited or not, at any temperature that the paper tried, unless one foreign solid stayed favoured. The figures are rev-vdW-DF2's. Its new cases are too few for a pass. Of 6 processes that grew the metal, it grew it in 3, but all of those are just old cases with one more dose. In 6 that grew an oxide or a nitride, it grew no metal, but nothing else either. For 7 precursors, its temperatures of decomposition were a mean 219 K from the published ones (42% of the absolute temperature; +162 K with its sign), or 120 K (23%; +40 K) if their carbon can become graphite, against 85 K for guessing their median. Many of the published ones are only upper bounds, and one is disputed. On the old cases, which are no test of the changes, it grew the metal in 19 of the 24 that did (RPBE in 4, and rev-vdW-DF2 in 2 if every adsorbate crowds every other), and wrongly in 3 of the 11 that didn't. It was off by 78 K (16%; +58 K) in 18 lowest reported temperatures of growth, against 47 K for guessing, and by 267 K (50%; +255 K) in 8 of decomposition, or 126 K (24%; +37 K) with graphite, against 86 K. Temperatures outside 50 to 650 °C count as those ends, and without graphite 9 of the 15 precursors didn't decompose below 650 °C. Most of the processes that grew the metal burn the ligands of Ru, Rh or Ir, and none confirms the model's growth from a chloride, or of a silicide or an aluminide. The model also missed our pass mark on published processes for Co, Cu, Ni, Pt, W and four nitrides, with no silicide or aluminide among them. They were listed beforehand, but the model was then changed after runs on closely related cycles, and a few weren't calculated. In rev-vdW-DF2 it grew the metal in 13 of 15 that did (7 if every adsorbate crowds every other, and 4 in RPBE), though two of those were only a Cu precursor's own decomposition. The count stayed at 13 until more of nitrogen's steps were added, which made it 14, but that came after these results had been seen, so the gain is no test. It grew the metal in just 2 of 12 more that had been set aside as poorer tests. It grew a conducting nitride in 2 of 10 that did, and only from 450 °C. Of 28 that gave an oxide, another nitride or nothing, it wrongly grew the conductor in 11 (4 with that crowding), and nothing in 14. With O₂ or O₃ as the only co-reactant, all 12 processes of Co, Cu, Ni and W really gave oxides, but it gave the metal in 7. It was off by a mean 122 K (23% of the absolute temperature; +89 K with its sign) in 11 lowest reported temperatures of growth, most of all on the nitrides, against 79 K for guessing their median. In 11 temperatures of decomposition, many only bounds and none on Cu or Ni, it was off by 264 K (51%; +264 K), or 135 K (26%; +84 K) with graphite, against 66 K. Those figures count as 650 °C the 2 that didn't grow below that, and the 7 that didn't decompose (1 with graphite)."], "members": [{"member": "NiAl(100)", "note": "With shared crowding, 448 K. Any metal from the precursor by itself grows at this compound face's rates, though it would soon cover the face, so such growth may be false. As the precursor lands, a ligand already lets go of much of its hold on the metal, so its binding includes that, and its first barriers aren't those of the whole molecule. Whether a search finds such a form is partly chance, and can make similar precursors' binding differ by over 2 eV. The precursor's carbon has no sink in the model's main runs, so any that stays shuts the face, and limits the growth by assumption. A lack of deposition by the precursor alone, or a window's upper end, is therefore no sign that it's stable. In the other limit, if its carbon can also become graphite with no barrier, which may be too easy, the precursor alone still stops up to 650 °C in rev-vdW-DF2. Other residues, or fragments that don't reach bare C, can still shut the face, so that is no sign of stability either. Near or below the simulated amounts of O*, DFT's layers rebuild the face or react, so their saturation is unsure, and a real face may go on reacting.", "rev-vdW-DF2": 698.0, "r²SCAN+rVV10": 498.0, "optB88-vdW": 848.0, "RPBE": 798.0}, {"member": "NiAl(110)", "note": "The precursor's carbon has no sink in the model's main runs, so any that stays shuts the face, and limits the growth by assumption. A lack of deposition by the precursor alone, or a window's upper end, is therefore no sign that it's stable. In the other limit, if its carbon can also become graphite with no barrier, which may be too easy, the precursor alone still stops up to 650 °C in rev-vdW-DF2. Other residues, or fragments that don't reach bare C, can still shut the face, so that is no sign of stability either.", "rev-vdW-DF2": 598.0, "r²SCAN+rVV10": 623.0, "optB88-vdW": 598.0, "RPBE": 698.0}, {"member": "Ni₂Al₃(10-11)", "note": "Any metal from the precursor by itself grows at this compound face's rates, though it would soon cover the face, so such growth may be false. The precursor's carbon has no sink in the model's main runs, so any that stays shuts the face, and limits the growth by assumption. A lack of deposition by the precursor alone, or a window's upper end, is therefore no sign that it's stable. In the other limit, if its carbon can also become graphite with no barrier, which may be too easy, the precursor alone still stops up to 650 °C in rev-vdW-DF2. Other residues, or fragments that don't reach bare C, can still shut the face, so that is no sign of stability either.", "rev-vdW-DF2": 498.0, "r²SCAN+rVV10": 548.0, "optB88-vdW": 523.0, "RPBE": 548.0}], "agreement": {"margin": 25.0, "all methods but RPBE": {"on_each_member's_sign": {"agree": 3, "disagree": 0}, "on_each_pair's_order": {"agree": 1, "disagree": 2}}, "all methods": {"on_each_member's_sign": {"agree": 3, "disagree": 0}, "on_each_pair's_order": {"agree": 1, "disagree": 2}}, "r²SCAN+rVV10 against rev-vdW-DF2": {"on_each_member's_sign": {"agree": 3, "disagree": 0}, "on_each_pair's_order": {"agree": 1, "disagree": 2}, "mean_difference": -41.7, "mean_absolute_difference_as_percent_of_the_mean_size": 15.3, "mean_absolute_difference_in_changes_between_members_as_percent_of_their_mean_size": 125.0}, "optB88-vdW against rev-vdW-DF2": {"on_each_member's_sign": {"agree": 3, "disagree": 0}, "on_each_pair's_order": {"agree": 3, "disagree": 0}, "mean_difference": 58.3, "mean_absolute_difference_as_percent_of_the_mean_size": 9.8, "mean_absolute_difference_in_changes_between_members_as_percent_of_their_mean_size": 75.0}, "RPBE against rev-vdW-DF2": {"on_each_member's_sign": {"agree": 3, "disagree": 0}, "on_each_pair's_order": {"agree": 3, "disagree": 0}, "mean_difference": 83.3, "mean_absolute_difference_as_percent_of_the_mean_size": 13.9, "mean_absolute_difference_in_changes_between_members_as_percent_of_their_mean_size": 25.0}}}, {"quantity": "the width of the film's window of self-limited growth up to 400 °C, in K (25 for each temperature in it)", "methods_and_checks": ["Our own mean-field simulations of thermal ALD on one face of the film, every 25 °C from 50 to 650 °C, with rate constants from plane-wave DFT: rev-vdW-DF2's structures and vibrations, and each functional's single points. Doses are 10 Pa of the precursor for 2 s and 100 Pa of each co-reactant for 10 s. optB88-vdW is close kin to rev-vdW-DF2, and RPBE has no dispersion, which can give a molecule a false barrier to landing. The model has only the film's own surface and buries free carbon only where a quantity says so, so it can miss the decomposition that ends a real window. It assumes that by-products never return, so that an uphill cycle can run, that a dose of Si or B limits itself, and that just one layer of a compound film can react in a cycle, and mixes freely. It also assumes that H and a co-reactant's own species don't crowd the precursor's, though in DFT's layers they do. Many windows rest on that, so a note gives rev-vdW-DF2's value with shared crowding where it differs. Each cycle has its own list of steps, whose choice can change a carbon-bearing precursor's growth hundreds of times, and decide whether there is any. A full layer can jam, since a step's products need their whole size in it, which can give a false lack of growth. Growth can be very sensitive to those sizes: making one residue 7% smaller cut one cycle's a hundredfold, and giving fragments that differ only in H their own sizes, in place of one, moved some onsets by over 200 K, in several functionals alike. Growth counts as the film's where it's near its composition, the precursor doesn't go on depositing with its residues, and no one foreign solid stays favoured, with over one atom a nm² of its foreign elements on the face, through all the doses (in unlimited growth, the precursor's) of the last cycle, or of most of the last ones where they swing. One usually is after some dose, so a real film may be impure. Growth doesn't count as self-limited where a longer dose of the precursor, or of a co-reactant with Al or Zn, was found to raise the deposit steeply, to several layers. All four functionals put every checked deposition from a halide, a carbonyl or RuO4 too far uphill, by about half of its enthalpy's mean size, so a lack of growth, or etching, may be false even where they agree. This model missed our pass mark against published processes (70% of each outcome right, and temperatures within 50 K, better than guessing their median and 75% in order). So did an earlier version, whose cases guided its changes. It ran at its own doses, on flat faces, and is fitted to no case, but wasn't built blind to any. Growth counted, self-limited or not, at any temperature that the paper tried, unless one foreign solid stayed favoured. The figures are rev-vdW-DF2's. Its new cases are too few for a pass. Of 6 processes that grew the metal, it grew it in 3, but all of those are just old cases with one more dose. In 6 that grew an oxide or a nitride, it grew no metal, but nothing else either. For 7 precursors, its temperatures of decomposition were a mean 219 K from the published ones (42% of the absolute temperature; +162 K with its sign), or 120 K (23%; +40 K) if their carbon can become graphite, against 85 K for guessing their median. Many of the published ones are only upper bounds, and one is disputed. On the old cases, which are no test of the changes, it grew the metal in 19 of the 24 that did (RPBE in 4, and rev-vdW-DF2 in 2 if every adsorbate crowds every other), and wrongly in 3 of the 11 that didn't. It was off by 78 K (16%; +58 K) in 18 lowest reported temperatures of growth, against 47 K for guessing, and by 267 K (50%; +255 K) in 8 of decomposition, or 126 K (24%; +37 K) with graphite, against 86 K. Temperatures outside 50 to 650 °C count as those ends, and without graphite 9 of the 15 precursors didn't decompose below 650 °C. Most of the processes that grew the metal burn the ligands of Ru, Rh or Ir, and none confirms the model's growth from a chloride, or of a silicide or an aluminide. The model also missed our pass mark on published processes for Co, Cu, Ni, Pt, W and four nitrides, with no silicide or aluminide among them. They were listed beforehand, but the model was then changed after runs on closely related cycles, and a few weren't calculated. In rev-vdW-DF2 it grew the metal in 13 of 15 that did (7 if every adsorbate crowds every other, and 4 in RPBE), though two of those were only a Cu precursor's own decomposition. The count stayed at 13 until more of nitrogen's steps were added, which made it 14, but that came after these results had been seen, so the gain is no test. It grew the metal in just 2 of 12 more that had been set aside as poorer tests. It grew a conducting nitride in 2 of 10 that did, and only from 450 °C. Of 28 that gave an oxide, another nitride or nothing, it wrongly grew the conductor in 11 (4 with that crowding), and nothing in 14. With O₂ or O₃ as the only co-reactant, all 12 processes of Co, Cu, Ni and W really gave oxides, but it gave the metal in 7. It was off by a mean 122 K (23% of the absolute temperature; +89 K with its sign) in 11 lowest reported temperatures of growth, most of all on the nitrides, against 79 K for guessing their median. In 11 temperatures of decomposition, many only bounds and none on Cu or Ni, it was off by 264 K (51%; +264 K), or 135 K (26%; +84 K) with graphite, against 66 K. Those figures count as 650 °C the 2 that didn't grow below that, and the 7 that didn't decompose (1 with graphite)."], "members": [{"member": "NiAl(100)", "note": "Any metal from the precursor by itself grows at this compound face's rates, though it would soon cover the face, so such growth may be false. As the precursor lands, a ligand already lets go of much of its hold on the metal, so its binding includes that, and its first barriers aren't those of the whole molecule. Whether a search finds such a form is partly chance, and can make similar precursors' binding differ by over 2 eV. The precursor's carbon has no sink in the model's main runs, so any that stays shuts the face, and limits the growth by assumption. A lack of deposition by the precursor alone, or a window's upper end, is therefore no sign that it's stable. In the other limit, if its carbon can also become graphite with no barrier, which may be too easy, the precursor alone still stops up to 650 °C in rev-vdW-DF2. Other residues, or fragments that don't reach bare C, can still shut the face, so that is no sign of stability either. Near or below the simulated amounts of O*, DFT's layers rebuild the face or react, so their saturation is unsure, and a real face may go on reacting.", "rev-vdW-DF2": 0.0, "r²SCAN+rVV10": 0.0, "optB88-vdW": 0.0, "RPBE": 0.0}, {"member": "NiAl(110)", "note": "The precursor's carbon has no sink in the model's main runs, so any that stays shuts the face, and limits the growth by assumption. A lack of deposition by the precursor alone, or a window's upper end, is therefore no sign that it's stable. In the other limit, if its carbon can also become graphite with no barrier, which may be too easy, the precursor alone still stops up to 650 °C in rev-vdW-DF2. Other residues, or fragments that don't reach bare C, can still shut the face, so that is no sign of stability either.", "rev-vdW-DF2": 0.0, "r²SCAN+rVV10": 0.0, "optB88-vdW": 0.0, "RPBE": 0.0}, {"member": "Ni₂Al₃(10-11)", "note": "Any metal from the precursor by itself grows at this compound face's rates, though it would soon cover the face, so such growth may be false. The precursor's carbon has no sink in the model's main runs, so any that stays shuts the face, and limits the growth by assumption. A lack of deposition by the precursor alone, or a window's upper end, is therefore no sign that it's stable. In the other limit, if its carbon can also become graphite with no barrier, which may be too easy, the precursor alone still stops up to 650 °C in rev-vdW-DF2. Other residues, or fragments that don't reach bare C, can still shut the face, so that is no sign of stability either.", "rev-vdW-DF2": 0.0, "r²SCAN+rVV10": 0.0, "optB88-vdW": 0.0, "RPBE": 0.0}], "agreement": {"margin": 25.0, "all methods but RPBE": {"on_each_member's_sign": {"agree": 0, "disagree": 0, "too_close_to_tell": 3}, "on_each_pair's_order": {"agree": 0, "disagree": 0, "too_close_to_tell": 3}}, "all methods": {"on_each_member's_sign": {"agree": 0, "disagree": 0, "too_close_to_tell": 3}, "on_each_pair's_order": {"agree": 0, "disagree": 0, "too_close_to_tell": 3}}, "r²SCAN+rVV10 against rev-vdW-DF2": {"on_each_member's_sign": {"agree": 0, "disagree": 0, "too_close_to_tell": 3}, "on_each_pair's_order": {"agree": 0, "disagree": 0, "too_close_to_tell": 3}, "mean_difference": 0.0, "mean_absolute_difference_as_percent_of_the_mean_size": null, "mean_absolute_difference_in_changes_between_members_as_percent_of_their_mean_size": null}, "optB88-vdW against rev-vdW-DF2": {"on_each_member's_sign": {"agree": 0, "disagree": 0, "too_close_to_tell": 3}, "on_each_pair's_order": {"agree": 0, "disagree": 0, "too_close_to_tell": 3}, "mean_difference": 0.0, "mean_absolute_difference_as_percent_of_the_mean_size": null, "mean_absolute_difference_in_changes_between_members_as_percent_of_their_mean_size": null}, "RPBE against rev-vdW-DF2": {"on_each_member's_sign": {"agree": 0, "disagree": 0, "too_close_to_tell": 3}, "on_each_pair's_order": {"agree": 0, "disagree": 0, "too_close_to_tell": 3}, "mean_difference": 0.0, "mean_absolute_difference_as_percent_of_the_mean_size": null, "mean_absolute_difference_in_changes_between_members_as_percent_of_their_mean_size": null}}}]}